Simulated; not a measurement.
{"series": "On ScF₃(100) at its fivefold site, one Sc atom takes one CH₃CN after another", "what_changes": "their number", "about": "These values are gathered from the members' own records, and the series may have further members that aren't given here. A pair of members is compared in the methods that have both. The methods disagree on it if two put it in opposite orders, each by more than any stated margin, and it's otherwise too close to tell if one is within that margin. Signs are counted likewise. A percentage is null where the mean size is within the margin. Agreement between methods doesn't show that they're right.", "quantities": [{"quantity": "the energy to take up the last ligand, in eV", "methods_and_checks": ["A model of a step in thermal atomic layer etching. Materials and reagents are varied systematically, so this pair needn't be a known or workable etch. Each value is the energy of its equation's right side less the left, so a large positive one is a very unfavourable step. What isn't in square brackets is a gas. Each gas is the one written molecule, though some would condense or form dimers, as those of Al and Ga do strongly. Plane-wave PAW DFT, with no zero-point terms. Learned potentials proposed the structures, r²SCAN+rVV10 converged them, and any other method is a single point on those. RPBE has no dispersion term, so can put a state that dispersion binds, as it does a large adsorbed molecule, far too high. This sort of step hasn't been checked against measurements on surfaces. With two or more ligands on the atom, one search alone can miss a far lower form. "], "members": [{"member": "1", "note": "[surface] + CH₃CN → [Sc with 1 CH₃CN]. Its own record lists a doubt.", "r²SCAN+rVV10": -1.55, "HSE06-D3(BJ)": -1.51, "rev-vdW-DF2": -1.39, "RPBE": -0.88, "ωB97M-V": -1.57}, {"member": "2", "note": "[Sc with 1 CH₃CN] + CH₃CN → [Sc with 2 CH₃CN]. By a learned potential, the surface with 2 CH₃CN on its Sc atom is metastable by about 1.1 eV. Its own record lists a doubt.", "r²SCAN+rVV10": -0.49, "HSE06-D3(BJ)": -0.38, "rev-vdW-DF2": -0.31, "RPBE": 0.41, "ωB97M-V": -0.47}], "agreement": {"margin": 0.03, "all methods but RPBE": {"on_each_member's_sign": {"agree": 2, "disagree": 0}, "on_each_pair's_order": {"agree": 1, "disagree": 0}}, "all methods": {"on_each_member's_sign": {"agree": 1, "disagree": 1}, "on_each_pair's_order": {"agree": 1, "disagree": 0}}, "HSE06-D3(BJ) against r²SCAN+rVV10": {"on_each_member's_sign": {"agree": 2, "disagree": 0}, "on_each_pair's_order": {"agree": 1, "disagree": 0}, "mean_difference": 0.075, "mean_absolute_difference_as_percent_of_the_mean_size": 7.4, "mean_absolute_difference_in_changes_between_members_as_percent_of_their_mean_size": 6.6}, "rev-vdW-DF2 against r²SCAN+rVV10": {"on_each_member's_sign": {"agree": 2, "disagree": 0}, "on_each_pair's_order": {"agree": 1, "disagree": 0}, "mean_difference": 0.17, "mean_absolute_difference_as_percent_of_the_mean_size": 16.7, "mean_absolute_difference_in_changes_between_members_as_percent_of_their_mean_size": 1.9}, "ωB97M-V against r²SCAN+rVV10": {"on_each_member's_sign": {"agree": 2, "disagree": 0}, "on_each_pair's_order": {"agree": 1, "disagree": 0}, "mean_difference": 0.0, "mean_absolute_difference_as_percent_of_the_mean_size": 2.0, "mean_absolute_difference_in_changes_between_members_as_percent_of_their_mean_size": 3.8}, "RPBE against r²SCAN+rVV10": {"on_each_member's_sign": {"agree": 1, "disagree": 1}, "on_each_pair's_order": {"agree": 1, "disagree": 0}, "mean_difference": 0.785, "mean_absolute_difference_as_percent_of_the_mean_size": 77.0, "mean_absolute_difference_in_changes_between_members_as_percent_of_their_mean_size": 21.7}}}, {"quantity": "the energy for the atom to leave with its ligands, in eV", "methods_and_checks": ["A model of a step in thermal atomic layer etching. Materials and reagents are varied systematically, so this pair needn't be a known or workable etch. Each value is the energy of its equation's right side less the left, so a large positive one is a very unfavourable step. What isn't in square brackets is a gas. Each gas is the one written molecule, though some would condense or form dimers, as those of Al and Ga do strongly. Plane-wave PAW DFT, with no zero-point terms. Learned potentials proposed the structures, r²SCAN+rVV10 converged them, and any other method is a single point on those. RPBE has no dispersion term, so can put a state that dispersion binds, as it does a large adsorbed molecule, far too high. This sort of step hasn't been checked against measurements on surfaces. With two or more ligands on the atom, one search alone can miss a far lower form. "], "members": [{"member": "1", "note": "[Sc with 1 CH₃CN] → [vacancy] + ScF₃(CH₃CN). In r²SCAN+rVV10 the vacancy can heal by 0.5 eV. Its own record lists a doubt.", "r²SCAN+rVV10": 5.29, "HSE06-D3(BJ)": 5.77, "rev-vdW-DF2": 4.93, "RPBE": 4.41, "ωB97M-V": 5.39}, {"member": "2", "note": "[Sc with 2 CH₃CN] → [vacancy] + ScF₃(CH₃CN)₂. By a learned potential, the surface with 2 CH₃CN on its Sc atom is metastable by about 1.1 eV. In r²SCAN+rVV10 the vacancy can heal by 0.5 eV. Its own record lists a doubt.", "r²SCAN+rVV10": 5.11, "HSE06-D3(BJ)": 5.53, "rev-vdW-DF2": 4.66, "RPBE": 3.63, "ωB97M-V": 5.2}], "agreement": {"margin": 0.03, "all methods but RPBE": {"on_each_member's_sign": {"agree": 2, "disagree": 0}, "on_each_pair's_order": {"agree": 1, "disagree": 0}}, "all methods": {"on_each_member's_sign": {"agree": 2, "disagree": 0}, "on_each_pair's_order": {"agree": 1, "disagree": 0}}, "HSE06-D3(BJ) against r²SCAN+rVV10": {"on_each_member's_sign": {"agree": 2, "disagree": 0}, "on_each_pair's_order": {"agree": 1, "disagree": 0}, "mean_difference": 0.45, "mean_absolute_difference_as_percent_of_the_mean_size": 8.7, "mean_absolute_difference_in_changes_between_members_as_percent_of_their_mean_size": 33.3}, "rev-vdW-DF2 against r²SCAN+rVV10": {"on_each_member's_sign": {"agree": 2, "disagree": 0}, "on_each_pair's_order": {"agree": 1, "disagree": 0}, "mean_difference": -0.405, "mean_absolute_difference_as_percent_of_the_mean_size": 7.8, "mean_absolute_difference_in_changes_between_members_as_percent_of_their_mean_size": 50.0}, "ωB97M-V against r²SCAN+rVV10": {"on_each_member's_sign": {"agree": 2, "disagree": 0}, "on_each_pair's_order": {"agree": 1, "disagree": 0}, "mean_difference": 0.095, "mean_absolute_difference_as_percent_of_the_mean_size": 1.8, "mean_absolute_difference_in_changes_between_members_as_percent_of_their_mean_size": 5.6}, "RPBE against r²SCAN+rVV10": {"on_each_member's_sign": {"agree": 2, "disagree": 0}, "on_each_pair's_order": {"agree": 1, "disagree": 0}, "mean_difference": -1.18, "mean_absolute_difference_as_percent_of_the_mean_size": 22.7, "mean_absolute_difference_in_changes_between_members_as_percent_of_their_mean_size": 333.3}}}, {"quantity": "the energy of the whole removal from this site, in eV", "methods_and_checks": ["A model of a step in thermal atomic layer etching. Materials and reagents are varied systematically, so this pair needn't be a known or workable etch. Each value is the energy of its equation's right side less the left, so a large positive one is a very unfavourable step. What isn't in square brackets is a gas. Each gas is the one written molecule, though some would condense or form dimers, as those of Al and Ga do strongly. Plane-wave PAW DFT, with no zero-point terms. Learned potentials proposed the structures, r²SCAN+rVV10 converged them, and any other method is a single point on those. RPBE has no dispersion term, so can put a state that dispersion binds, as it does a large adsorbed molecule, far too high. This sort of step hasn't been checked against measurements on surfaces. With two or more ligands on the atom, one search alone can miss a far lower form. "], "members": [{"member": "1", "note": "[surface] + CH₃CN → [vacancy] + ScF₃(CH₃CN). In r²SCAN+rVV10 the vacancy can heal by 0.5 eV. Its own record lists a doubt.", "r²SCAN+rVV10": 3.74, "HSE06-D3(BJ)": 4.26, "rev-vdW-DF2": 3.55, "RPBE": 3.53, "ωB97M-V": 3.82}, {"member": "2", "note": "[surface] + 2 CH₃CN → [vacancy] + ScF₃(CH₃CN)₂. In r²SCAN+rVV10 the vacancy can heal by 0.5 eV. Its own record lists a doubt.", "r²SCAN+rVV10": 3.07, "HSE06-D3(BJ)": 3.64, "rev-vdW-DF2": 2.96, "RPBE": 3.15, "ωB97M-V": 3.16}], "agreement": {"margin": 0.03, "all methods but RPBE": {"on_each_member's_sign": {"agree": 2, "disagree": 0}, "on_each_pair's_order": {"agree": 1, "disagree": 0}}, "all methods": {"on_each_member's_sign": {"agree": 2, "disagree": 0}, "on_each_pair's_order": {"agree": 1, "disagree": 0}}, "HSE06-D3(BJ) against r²SCAN+rVV10": {"on_each_member's_sign": {"agree": 2, "disagree": 0}, "on_each_pair's_order": {"agree": 1, "disagree": 0}, "mean_difference": 0.545, "mean_absolute_difference_as_percent_of_the_mean_size": 16.0, "mean_absolute_difference_in_changes_between_members_as_percent_of_their_mean_size": 7.5}, "rev-vdW-DF2 against r²SCAN+rVV10": {"on_each_member's_sign": {"agree": 2, "disagree": 0}, "on_each_pair's_order": {"agree": 1, "disagree": 0}, "mean_difference": -0.15, "mean_absolute_difference_as_percent_of_the_mean_size": 4.4, "mean_absolute_difference_in_changes_between_members_as_percent_of_their_mean_size": 11.9}, "ωB97M-V against r²SCAN+rVV10": {"on_each_member's_sign": {"agree": 2, "disagree": 0}, "on_each_pair's_order": {"agree": 1, "disagree": 0}, "mean_difference": 0.085, "mean_absolute_difference_as_percent_of_the_mean_size": 2.5, "mean_absolute_difference_in_changes_between_members_as_percent_of_their_mean_size": 1.5}, "RPBE against r²SCAN+rVV10": {"on_each_member's_sign": {"agree": 2, "disagree": 0}, "on_each_pair's_order": {"agree": 1, "disagree": 0}, "mean_difference": -0.065, "mean_absolute_difference_as_percent_of_the_mean_size": 4.3, "mean_absolute_difference_in_changes_between_members_as_percent_of_their_mean_size": 43.3}}}, {"quantity": "the energy of the whole removal from the bulk crystal, in eV", "methods_and_checks": ["A model of a step in thermal atomic layer etching. Materials and reagents are varied systematically, so this pair needn't be a known or workable etch. Each value is the energy of its equation's right side less the left, so a large positive one is a very unfavourable step. What isn't in square brackets is a gas. Each gas is the one written molecule, though some would condense or form dimers, as those of Al and Ga do strongly. Plane-wave PAW DFT, with no zero-point terms. Learned potentials proposed the structures, r²SCAN+rVV10 converged them, and any other method is a single point on those. RPBE has no dispersion term, so can put a state that dispersion binds, as it does a large adsorbed molecule, far too high. This sort of step hasn't been checked against measurements on surfaces. With two or more ligands on the atom, one search alone can miss a far lower form. "], "members": [{"member": "1", "note": "[Sc's share of the crystal] + CH₃CN → ScF₃(CH₃CN). Its own record lists a doubt.", "r²SCAN+rVV10": 2.46, "HSE06-D3(BJ)": 2.43, "rev-vdW-DF2": 2.04, "RPBE": 1.44, "ωB97M-V": 2.52}, {"member": "2", "note": "[Sc's share of the crystal] + 2 CH₃CN → ScF₃(CH₃CN)₂. Its own record lists a doubt.", "r²SCAN+rVV10": 1.79, "HSE06-D3(BJ)": 1.81, "rev-vdW-DF2": 1.45, "RPBE": 1.06, "ωB97M-V": 1.86}], "agreement": {"margin": 0.03, "all methods but RPBE": {"on_each_member's_sign": {"agree": 2, "disagree": 0}, "on_each_pair's_order": {"agree": 1, "disagree": 0}}, "all methods": {"on_each_member's_sign": {"agree": 2, "disagree": 0}, "on_each_pair's_order": {"agree": 1, "disagree": 0}}, "HSE06-D3(BJ) against r²SCAN+rVV10": {"on_each_member's_sign": {"agree": 2, "disagree": 0}, "on_each_pair's_order": {"agree": 1, "disagree": 0}, "mean_difference": -0.005, "mean_absolute_difference_as_percent_of_the_mean_size": 1.2, "mean_absolute_difference_in_changes_between_members_as_percent_of_their_mean_size": 7.5}, "rev-vdW-DF2 against r²SCAN+rVV10": {"on_each_member's_sign": {"agree": 2, "disagree": 0}, "on_each_pair's_order": {"agree": 1, "disagree": 0}, "mean_difference": -0.38, "mean_absolute_difference_as_percent_of_the_mean_size": 17.9, "mean_absolute_difference_in_changes_between_members_as_percent_of_their_mean_size": 11.9}, "ωB97M-V against r²SCAN+rVV10": {"on_each_member's_sign": {"agree": 2, "disagree": 0}, "on_each_pair's_order": {"agree": 1, "disagree": 0}, "mean_difference": 0.065, "mean_absolute_difference_as_percent_of_the_mean_size": 3.1, "mean_absolute_difference_in_changes_between_members_as_percent_of_their_mean_size": 1.5}, "RPBE against r²SCAN+rVV10": {"on_each_member's_sign": {"agree": 2, "disagree": 0}, "on_each_pair's_order": {"agree": 1, "disagree": 0}, "mean_difference": -0.875, "mean_absolute_difference_as_percent_of_the_mean_size": 41.2, "mean_absolute_difference_in_changes_between_members_as_percent_of_their_mean_size": 43.3}}}]}